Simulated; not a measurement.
{"formula": "Mg4Pt15Zn", "space_group": "P4/mmm", "property": "Bader charges", "method": {"name": "r²SCAN, with Bader's analysis of the density", "program": "our DFT code", "known_error": "In our tests on over 100 crystals, our DFT code's and VASP's mean charges of an element differed by 0.01 e in the median, and by about 0.3 e at most, in perchlorates, where our DFT code's match a calculation with all the electrons."}, "notes": ["Sites are numbered by element in the order of the structure's list, and are given only where an element's atoms differ by 0.05 e or more.", "A Bader charge is not an oxidation state: in a salt it's usually smaller, and in an alloy it also counts how the atoms share the space.", "Our own script averages the atoms' charges, and gives any maximum of the density on a bond between two like atoms of a non-metal or metalloid to those atoms.", "Electrons between the atoms, as in an electride, count as an atom's unless the density has a maximum there.", "The values leave out spin–orbit coupling."], "values": {"mean_charges_e": {"Mg": 1.66, "Pt": -0.5, "Zn": 0.8}, "charges_of_unlike_sites_e": {"Pt1": -0.27, "Pt2": -0.55, "Pt3": -0.55, "Pt4": -0.56, "Pt5": -0.42, "Pt6": -0.55}, "mean_basin_volumes_Å3": {"Mg": 4.9, "Pt": 18.2, "Zn": 9.8}}, "structure": {"cell": {"a": 3.922, "c": 19.605}, "sites": [["Mg", "2g", 0, 0, 0.1984], ["Mg", "2g", 0, 0, 0.3997], ["Pt", "1c", 0.5, 0.5, 0], ["Pt", "2e", 0, 0.5, 0.5], ["Pt", "2h", 0.5, 0.5, 0.199], ["Pt", "2h", 0.5, 0.5, 0.3996], ["Pt", "4i", 0, 0.5, 0.0982], ["Pt", "4i", 0, 0.5, 0.2993], ["Zn", "1a", 0, 0, 0]], "relaxed_in": "r²SCAN", "starting_structure": "a guess, made by putting other elements into another crystal's structure, and relaxing or resizing it with learned potentials"}, "ground_state": {"method": "r²SCAN", "program": "our DFT code", "energy_above_hull_meV_per_atom": 0, "magnetic_order": "none"}, "run_times": {"this_property": ["Our DFT code, r²SCAN single point with Bader charges (20 atoms, 864 k-points): 38 s on 16 vCPUs (AMD EPYC)."]}}